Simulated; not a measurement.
{"material": "P-3m1 Ag₂F(10-10) on P-42₁m BaTe₃(100)", "family": "metals on semiconductors and insulators", "design": {"substrate": "BaTe3", "film": "Ag2F", "fit": 1}, "method": "Our DFT code. r²SCAN+rVV10 with PAW at 480 eV and a dipole correction, on two stoichiometric slabs that meet at one interface, in vacuum. A metal's slab is about 12 Å thick, and another's about 18 to 22 Å, or less in the densest crystals. The learned potential PET-MAD, with D3, thins the strained film, relaxes each slab's far face, and searches the placings of a few stored endings. It moves a magnetic metal, and some other magnets, only as a whole, and those thin as a usual metal does. For up to three pairs of endings, DFT then relaxes up to 6 Å on each side of the interface, with the rest of the film rigid, and the same atoms of each slab alone. The values are those of the pair with the highest work of separation less the cost of its two cuts, which is the potential's less what the bare slabs gain in DFT. Band edges are the unstrained bulk crystals' in HSE06, plus spin–orbit shifts from r²SCAN in VASP where an element is as heavy as Cu (in a magnet, only with Se, Br, Te or I). They are lined up by the atoms' potentials in each slab's middle, and followed to the interface along any field there. Where a metal's carriers enter r²SCAN's own bands, they are read just behind the relaxed atoms. The crystals were relaxed once beforehand in VASP's r²SCAN+rVV10, and PET-MAD ranked their faces.", "check_against_measurements": {"summary": "The barriers were compared with published measurements on 249 pairs, whatever face was measured and with a pair's two barriers related by its measured gap, and were 0.45 eV off for electrons and 0.53 for holes (root mean square), with the largest misses on wide gaps. Their differences between two substrates under one metal beat predicting none, though for electrons only narrowly without the gaps of over 5 eV, but those between two metals on one substrate didn't: they were 0.44 eV off against 0.38, though 70% of those measured at 0.2 eV or more had the right sign. The works were compared with those of 62 pairs, mostly from liquid drops on ceramics or glass and then raised by 28% (the median by which the solid metals' calculated surface energies exceed their liquids' measured surface tensions), and were 0.76 J/m² too high on average, most of all on nitrides, SiC and diamond, and their differences were worse than predicting none (1.04 against 0.54 J/m²). The dipole is unchecked. Where two metals' barriers were calculated to differ by 0.65 eV or more, the measured difference was typically a third of that, so a ranking of metals is the calculation's, and may not hold in real contacts. The 25 electron barriers that were calculated at 0.6 eV or less, with 1.5 eV or more for holes, were 0.5 eV too low on average. About a fifth of the library was added after this comparison: most of its magnets, ordered alloys and semimetals, every crystal of over 24 atoms, and those with Pr, Nd or a noble gas. Eleven electron barriers with those metals, seven of them Cr's, were then 0.77 eV off, or 0.43 without Cr on BN, which was 2.2 eV too low. Three more were stopped unfinished.", "properties": {"electron barrier": {"bar": "missed, with an error in a change of substrate of 0.63 eV, against a bar of 0.40 and 1.31 for predicting no change", "least_change_taken_as_resolved": "0.65 eV"}, "hole barrier": {"bar": "missed, with an error in a change of substrate of 0.80 eV, against a bar of 0.40 and 1.71 for predicting no change", "least_change_taken_as_resolved": "0.8 eV"}}, "failed": {"a barrier's change between two metals on one substrate": "an error of 0.44 eV, against a bar of 0.40 and 0.38 for predicting no change", "work of separation": "an error in a change of 1.04 J/m², against a bar of 0.45 and 0.54 for predicting no change"}}, "known_limit": "Against measurements of liquid metals on crystals with a gap, this method's works of separation did worse than predicting no change. They are those of ideal, clean faces, and can be many times the measured ones, above all on diamond, SiC and nitrides.", "no_result": "In the learned potential PET-MAD the two crystals' atoms mix at once, so the search found no abrupt interface.", "run_times": ["HSE06 band edges of a bulk crystal in our DFT code (8 atoms): 32 s on 16 vCPUs (Intel Xeon).", "r²SCAN+rVV10 potentials and edges of a bulk crystal in our DFT code (8 atoms): 6 s on 16 vCPUs (AMD EPYC)."]}